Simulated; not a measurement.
{"material": "Fd-3m C(100) on R-3m NaErS₂(10-14)", "family": "junctions of semiconductors and insulators", "design": {"substrate": "NaErS2", "film": "C", "fit": 1}, "method": "One abrupt interface between two stoichiometric slabs in vacuum, at 0 K, with the film strained to the substrate. Indices are on the axes of each space group's standard setting. Each crystal was relaxed beforehand in r²SCAN+rVV10 in VASP. The learned potential PET-MAD ranked its faces and endings, and with D3 chose the arrangement, and but for magnetic metals and some other magnets set the film's thinning and inner displacements and each slab's far face, which DFT holds as they are. r²SCAN+rVV10 in our DFT code (PAW, 480 eV, dipole correction) relaxed up to 6 Å on each side of the interface, and the same atoms of each slab alone, for up to three pairs of endings. The values are those of the pair with the highest work of separation less the cost of its two cuts, which is the potential's less what the bare slabs gain in DFT. Band edges are those of the unstrained bulk crystals in HSE06, plus any spin–orbit shift from r²SCAN in VASP, lined up by the atoms' potentials in each slab's middle, and followed to the interface along any field there.", "check_against_measurements": {"summary": "The valence offsets were compared with published measurements on 103 pairs, whatever face was measured, and the conduction offsets on 40, many of them derived from measured gaps. They were 0.91 and 0.93 eV off (root mean square). Half of the valence offsets were within 0.38 eV, but 19 missed by over 1 eV, and the worst by 3.9 eV. Sorted afterwards, those with a face that is said to be made neutral by a partly filled plane, or with a warning of a field, did no better than predicting no change, and those with a gap of over 6 eV were about 1.2 eV off. The work and the dipole are unchecked. About a fifth of the library was added after this comparison: most of its magnets, ordered alloys and semimetals, every crystal of over 24 atoms, and those with Pr, Nd or a noble gas.", "properties": {"valence offset": {"bar": "missed, with a mean error in a change of 0.92 eV, against a bar of 0.35 and 1.76 for predicting no change", "least_change_taken_as_resolved": "0.95 eV"}, "conduction offset": {"bar": "missed, with a mean error in a change of 0.70 eV, against a bar of 0.35 and 1.42 for predicting no change", "least_change_taken_as_resolved": "0.95 eV"}}}, "known_limit": "Where our DFT code holds a lanthanide's 4f shell in the core, it uses pslibrary's PAW files with an added f projector. That projector was set by agreement with VASP, so a repeat in VASP isn't wholly independent. Our DFT code often warns that a k-mesh, which is shifted off Γ, lacks the crystal's symmetry. For 107 bulk crystals with that warning, the HSE06 gaps were within 0.1 eV of VASP's. Its effect on the slabs is untested.", "warnings": ["The 4f electrons of Er are held in the core, as for a trivalent atom, by pslibrary's PAW files with an added f projector that was set by agreement with VASP.", "Nothing tests how far the two crystals would react in time, or whether this interface could be grown. Other faces, endings or oxygen contents can give very different values."], "caution": "Some of these results are doubtful; see the notes after them.", "substrate": {"formula": "NaErS2", "space_group": "R-3m", "lattice_lengths_A": [3.914, 3.914, 19.637], "face": "(10-14)", "cells_in_the_ending": 1, "outer_planes_before_relaxing": "NaErS₂, NaErS₂ at 2.9 Å", "on_the_relaxed_bare_face": "each element's outermost atom lies at a depth of 0.0 Å for S, 0.1 Å for Na and 0.3 Å for Er", "hse06_gap_eV": 3.14, "r2scan_rvv10_gap_without_spin_orbit_coupling_eV": 2.64, "spin_orbit_coupling_included": true, "bare_ionisation_energy_eV": 5.76, "bare_electron_affinity_eV": 2.62}, "film": {"formula": "C", "space_group": "Fd-3m", "lattice_lengths_A": [3.559, 3.559, 3.559], "face": "(100)", "cells_in_the_ending": 1, "outer_planes_before_relaxing": "C, C at 0.9 Å, C at 1.8 Å, C at 2.7 Å", "note": "The lattice lengths are the unstrained crystal's, and the bare levels the strained film's.", "hse06_gap_eV": 5.3, "r2scan_rvv10_gap_without_spin_orbit_coupling_eV": 4.34, "spin_orbit_coupling_included": false, "bare_ionisation_energy_eV": 6.24, "bare_electron_affinity_eV": 0.94}, "fit": "10 cells of C(100) on 2 of NaErS₂(10-14), with [021] along [1-210], in 62.3 Å² and 236 atoms; the film is strained by +0.0% and −1.6% in the plane and +0.2% along its normal", "values": {"valence_offset_eV": 1.13, "conduction_offset_eV": 3.3, "work_of_separation_J_per_m2": 0.73, "shortest_distance_across_A": 1.87, "interface_dipole_eV": 1.61, "alignment": "staggered (type II), with the lower conduction edge in NaErS₂ and the higher valence edge in C"}, "standard_errors": {}, "definitions": {"valence_offset_eV": "The film's valence edge less the substrate's.", "conduction_offset_eV": "The film's conduction edge less the substrate's.", "work_of_separation_J_per_m2": "The energy to part the interface into two relaxed slabs, with the film still strained.", "shortest_distance_across_A": "The shortest distance between an atom of the substrate and one of the film.", "interface_dipole_eV": "How far joining raises the film's levels against the substrate's, from where a common vacuum level puts them."}, "search": ["the learned potential PET-MAD, with D3's dispersion, relaxed 32 placings, and has a work of separation of 0.70 J/m² for this one", "NaErS₂ ends, before relaxing and in one cell of its face, in NaErS₂, NaErS₂ at 2.9 Å", "C ends, before relaxing and in one cell of its face, in C, C at 0.9 Å, C at 1.8 Å, C at 2.7 Å", "the far face of C, away from the interface, is capped with hydrogen, which the count of atoms includes", "the potential has no spin, and was given Y in place of Er"], "other_endings": [], "bonding": "shortest distance across 1.87 Å (C–S, the film's atom first); contacts within 1.17 times their covalent radii and 0.7 Å of both atoms' shortest: C–S 3.2 per nm² at 1.87–1.90 Å, C–Er 8.0 per nm² at 2.40–2.88 Å", "structure": {"cell_A": [[7.828, 0.0, 0.0], [0.0, 7.954, 0.0], [0.0, 0.0, 48.0]], "symbols": "S Na Er S S Na Er S S Na Er S S Na Er S S Na Er S S Na Er S S Na Er S S Na Er S S Na Er S S Na Er S S Na Er S S Na Er S S Na Er S S Na Er S C C C C C C C C C C C C C C C C H H C C C C C C C C C C C C C C C C H H C C C C C C C C C C C C C C C C H H C C C C C C C C C C C C C C C C H H C C C C C C C C C C C C C C C C H H C C C C C C C C C C C C C C C C H H C C C C C C C C C C C C C C C C H H C C C C C C C C C C C C C C C C H H C C C C C C C C C C C C C C C C H H C C C C C C C C C C C C C C C C H H", "substrate_atoms": 56, "positions_from_the_learned_potential_A": [[1.96, 6.4, 7.08], [0.0, 4.33, 7.21], [0.0, 0.22, 7.38], [1.96, 2.15, 7.29], [0.0, 0.38, 10.02], [1.96, 6.24, 10.02], [1.96, 2.31, 10.02], [7.83, 4.18, 10.12], [1.96, 2.35, 12.79], [0.0, 0.25, 12.87], [0.0, 4.23, 12.87], [1.96, 6.1, 12.95], [0.0, 4.28, 15.58], [1.96, 2.18, 15.66], [1.96, 6.15, 15.66], [0.0, 0.07, 15.74], [1.96, 6.21, 18.37], [0.0, 4.1, 18.45], [0.0, 0.13, 18.45], [1.96, 2.0, 18.53], [0.02, 0.18, 21.22], [1.96, 6.0, 21.23], [1.97, 2.09, 21.17], [0.01, 3.94, 21.38], [1.82, 2.0, 24.79], [0.03, 7.9, 24.14], [7.83, 4.03, 24.16], [1.93, 5.78, 23.89], [5.87, 6.4, 7.08], [3.92, 4.33, 7.21], [3.91, 0.22, 7.38], [5.87, 2.15, 7.29], [3.91, 0.38, 10.02], [5.87, 6.24, 10.02], [5.87, 2.31, 10.02], [3.91, 4.18, 10.12], [5.87, 2.35, 12.79], [3.91, 0.25, 12.87], [3.91, 4.23, 12.87], [5.87, 6.1, 12.95], [3.91, 4.28, 15.58], [5.87, 2.18, 15.66], [5.87, 6.15, 15.66], [3.91, 0.07, 15.74], [5.87, 6.21, 18.37], [3.91, 4.1, 18.45], [3.91, 0.13, 18.45], [5.87, 2.0, 18.53], [3.88, 0.17, 21.21], [5.83, 6.02, 21.18], [5.85, 2.1, 21.31], [3.88, 3.93, 21.47], [5.87, 2.14, 23.91], [3.85, 7.89, 24.13], [3.88, 4.0, 24.51], [5.94, 5.97, 24.8], [4.53, 5.54, 39.89], [4.28, 6.78, 39.05], [3.11, 6.38, 38.15], [3.5, 5.19, 37.27], [4.67, 5.59, 36.38], [4.28, 6.78, 35.49], [3.1, 6.38, 34.6], [3.5, 5.19, 33.7], [4.67, 5.59, 32.81], [4.28, 6.78, 31.92], [3.1, 6.38, 31.03], [3.5, 5.19, 30.13], [4.67, 5.59, 29.22], [4.26, 6.85, 28.34], [3.12, 6.34, 27.42], [3.88, 5.29, 26.62], [4.88, 5.64, 40.92], [3.57, 5.24, 40.13], [5.31, 3.16, 39.89], [5.07, 4.4, 39.05], [3.89, 4.0, 38.15], [4.28, 2.8, 37.27], [5.45, 3.2, 36.38], [5.06, 4.39, 35.49], [3.89, 4.0, 34.6], [4.28, 2.8, 33.7], [5.45, 3.2, 32.81], [5.06, 4.39, 31.92], [3.89, 4.0, 31.03], [4.28, 2.81, 30.13], [5.46, 3.21, 29.26], [5.09, 4.34, 28.35], [3.89, 4.0, 27.45], [3.9, 2.7, 26.61], [5.67, 3.26, 40.92], [4.35, 2.85, 40.13], [6.1, 0.77, 39.89], [5.85, 2.01, 39.05], [4.67, 1.61, 38.15], [5.06, 0.42, 37.27], [6.24, 0.82, 36.38], [5.84, 2.01, 35.49], [4.67, 1.61, 34.6], [5.06, 0.42, 33.7], [6.24, 0.82, 32.81], [5.84, 2.01, 31.92], [4.67, 1.61, 31.03], [5.07, 0.42, 30.13], [6.24, 0.81, 29.23], [5.83, 2.09, 28.35], [4.68, 1.64, 27.4], [5.58, 0.58, 26.76], [6.45, 0.87, 40.92], [5.14, 0.46, 40.13], [2.18, 4.75, 39.89], [1.93, 5.99, 39.05], [0.76, 5.59, 38.15], [1.15, 4.4, 37.27], [2.32, 4.79, 36.38], [1.93, 5.99, 35.49], [0.76, 5.59, 34.6], [1.15, 4.39, 33.7], [2.32, 4.79, 32.81], [1.93, 5.99, 31.92], [0.76, 5.59, 31.03], [1.15, 4.39, 30.14], [2.32, 4.78, 29.27], [1.96, 5.9, 28.36], [0.77, 5.58, 27.43], [0.67, 4.23, 26.72], [2.54, 4.85, 40.92], [1.22, 4.44, 40.13], [2.97, 2.36, 39.89], [2.72, 3.6, 39.05], [1.54, 3.2, 38.15], [1.93, 2.01, 37.27], [3.1, 2.41, 36.38], [2.71, 3.6, 35.49], [1.54, 3.2, 34.6], [1.93, 2.01, 33.7], [3.1, 2.41, 32.81], [2.71, 3.6, 31.92], [1.54, 3.2, 31.03], [1.94, 2.01, 30.14], [3.1, 2.41, 29.22], [2.69, 3.66, 28.35], [1.53, 3.21, 27.43], [2.37, 2.17, 26.59], [3.32, 2.46, 40.92], [2.01, 2.05, 40.13], [3.75, 7.93, 39.89], [3.5, 1.22, 39.05], [2.32, 0.82, 38.15], [2.71, 7.58, 37.27], [3.89, 0.02, 36.38], [3.5, 1.21, 35.49], [2.32, 0.82, 34.6], [2.71, 7.58, 33.7], [3.89, 0.02, 32.81], [3.5, 1.21, 31.92], [2.32, 0.82, 31.03], [2.71, 7.57, 30.14], [3.89, 0.03, 29.26], [3.52, 1.16, 28.33], [2.32, 0.83, 27.42], [2.21, 7.4, 26.78], [4.1, 0.08, 40.92], [2.79, 7.62, 40.13], [7.66, 3.95, 39.89], [7.41, 5.19, 39.05], [6.24, 4.79, 38.15], [6.63, 3.6, 37.27], [7.8, 4.0, 36.38], [7.41, 5.19, 35.49], [6.24, 4.79, 34.6], [6.63, 3.6, 33.7], [7.8, 4.0, 32.81], [7.41, 5.19, 31.92], [6.24, 4.79, 31.03], [6.63, 3.6, 30.14], [7.81, 3.99, 29.23], [7.39, 5.26, 28.37], [6.24, 4.79, 27.44], [7.12, 3.76, 26.72], [0.19, 4.05, 40.92], [6.7, 3.65, 40.13], [0.62, 1.57, 39.89], [0.37, 2.81, 39.05], [7.02, 2.41, 38.15], [7.41, 1.21, 37.27], [0.76, 1.61, 36.38], [0.36, 2.8, 35.49], [7.02, 2.41, 34.6], [7.41, 1.21, 33.7], [0.76, 1.61, 32.81], [0.36, 2.8, 31.92], [7.02, 2.41, 31.03], [7.4, 1.21, 30.14], [0.76, 1.61, 29.29], [0.4, 2.72, 28.37], [7.03, 2.4, 27.43], [6.9, 1.03, 26.76], [0.97, 1.67, 40.92], [7.48, 1.26, 40.13], [1.4, 7.13, 39.89], [1.15, 0.42, 39.05], [7.8, 0.02, 38.15], [0.36, 6.78, 37.27], [1.54, 7.18, 36.38], [1.15, 0.42, 35.49], [7.8, 0.02, 34.6], [0.36, 6.78, 33.7], [1.54, 7.18, 32.81], [1.15, 0.42, 31.92], [7.8, 0.02, 31.03], [0.37, 6.79, 30.14], [1.54, 7.17, 29.23], [1.12, 0.51, 28.37], [7.8, 0.02, 27.44], [0.89, 6.96, 26.76], [1.75, 7.24, 40.92], [0.44, 6.83, 40.13], [6.88, 6.34, 39.89], [6.63, 7.58, 39.05], [5.46, 7.18, 38.15], [5.84, 5.99, 37.27], [7.02, 6.38, 36.38], [6.63, 7.58, 35.49], [5.45, 7.18, 34.6], [5.84, 5.99, 33.7], [7.02, 6.38, 32.81], [6.63, 7.58, 31.92], [5.45, 7.18, 31.03], [5.84, 5.98, 30.14], [7.03, 6.37, 29.28], [6.66, 7.48, 28.36], [5.46, 7.16, 27.41], [5.42, 5.82, 26.59], [7.23, 6.44, 40.92], [5.92, 6.03, 40.13]], "relaxed_positions_A": [[1.96, 6.4, 7.08], [0.0, 4.33, 7.21], [0.0, 0.22, 7.38], [1.96, 2.15, 7.29], [0.0, 0.38, 10.02], [1.96, 6.24, 10.02], [1.96, 2.31, 10.02], [7.83, 4.18, 10.12], [1.96, 2.35, 12.79], [0.0, 0.25, 12.87], [0.0, 4.23, 12.87], [1.96, 6.1, 12.95], [0.0, 4.28, 15.58], [1.96, 2.18, 15.66], [1.96, 6.15, 15.66], [0.0, 0.07, 15.74], [1.96, 6.21, 18.37], [0.0, 4.1, 18.45], [0.0, 0.13, 18.45], [1.96, 2.0, 18.53], [0.02, 0.2, 21.18], [1.96, 6.0, 21.22], [1.98, 2.08, 21.13], [0.01, 3.91, 21.32], [1.81, 2.04, 24.71], [0.01, 7.92, 24.15], [7.83, 4.02, 24.03], [1.91, 5.71, 23.89], [5.87, 6.4, 7.08], [3.92, 4.33, 7.21], [3.91, 0.22, 7.38], [5.87, 2.15, 7.29], [3.91, 0.38, 10.02], [5.87, 6.24, 10.02], [5.87, 2.31, 10.02], [3.91, 4.18, 10.12], [5.87, 2.35, 12.79], [3.91, 0.25, 12.87], [3.91, 4.23, 12.87], [5.87, 6.1, 12.95], [3.91, 4.28, 15.58], [5.87, 2.18, 15.66], [5.87, 6.15, 15.66], [3.91, 0.07, 15.74], [5.87, 6.21, 18.37], [3.91, 4.1, 18.45], [3.91, 0.13, 18.45], [5.87, 2.0, 18.53], [3.88, 0.19, 21.18], [5.82, 6.02, 21.2], [5.84, 2.09, 21.29], [3.88, 3.9, 21.41], [5.89, 2.19, 23.86], [3.85, 7.89, 24.17], [3.89, 3.99, 24.49], [5.97, 5.93, 24.72], [4.55, 5.54, 39.81], [4.3, 6.78, 38.98], [3.13, 6.38, 38.08], [3.52, 5.18, 37.19], [4.69, 5.58, 36.3], [4.3, 6.77, 35.41], [3.12, 6.38, 34.52], [3.52, 5.18, 33.63], [4.69, 5.58, 32.74], [4.3, 6.77, 31.85], [3.12, 6.38, 30.95], [3.52, 5.18, 30.06], [4.69, 5.58, 29.13], [4.27, 6.83, 28.24], [3.13, 6.34, 27.32], [3.89, 5.29, 26.51], [4.9, 5.64, 40.84], [3.59, 5.23, 40.05], [5.33, 3.15, 39.81], [5.08, 4.39, 38.98], [3.91, 3.99, 38.08], [4.3, 2.8, 37.19], [5.47, 3.19, 36.3], [5.08, 4.39, 35.41], [3.91, 3.99, 34.52], [4.3, 2.8, 33.63], [5.47, 3.19, 32.74], [5.08, 4.39, 31.85], [3.91, 3.99, 30.95], [4.3, 2.8, 30.06], [5.48, 3.2, 29.19], [5.1, 4.33, 28.27], [3.91, 3.99, 27.37], [3.93, 2.69, 26.51], [5.69, 3.25, 40.84], [4.37, 2.84, 40.05], [6.12, 0.76, 39.81], [5.87, 2.0, 38.98], [4.69, 1.6, 38.08], [5.08, 0.41, 37.19], [6.26, 0.81, 36.3], [5.86, 2.0, 35.41], [4.69, 1.6, 34.52], [5.08, 0.41, 33.63], [6.26, 0.81, 32.74], [5.86, 2.0, 31.85], [4.69, 1.6, 30.95], [5.08, 0.41, 30.06], [6.25, 0.81, 29.15], [5.84, 2.08, 28.28], [4.68, 1.63, 27.33], [5.59, 0.58, 26.68], [6.47, 0.86, 40.84], [5.16, 0.46, 40.05], [2.2, 4.74, 39.81], [1.95, 5.98, 38.98], [0.78, 5.58, 38.08], [1.17, 4.39, 37.19], [2.34, 4.78, 36.3], [1.95, 5.98, 35.41], [0.78, 5.58, 34.52], [1.17, 4.39, 33.63], [2.34, 4.78, 32.74], [1.95, 5.98, 31.85], [0.78, 5.58, 30.95], [1.16, 4.38, 30.06], [2.34, 4.77, 29.19], [1.98, 5.9, 28.28], [0.78, 5.59, 27.35], [0.67, 4.22, 26.66], [2.56, 4.84, 40.84], [1.24, 4.43, 40.05], [2.99, 2.35, 39.81], [2.74, 3.59, 38.98], [1.56, 3.19, 38.08], [1.95, 2.0, 37.19], [3.12, 2.4, 36.3], [2.73, 3.59, 35.41], [1.56, 3.19, 34.52], [1.95, 2.0, 33.63], [3.12, 2.4, 32.74], [2.73, 3.59, 31.85], [1.56, 3.19, 30.95], [1.96, 2.0, 30.06], [3.13, 2.4, 29.14], [2.72, 3.65, 28.27], [1.57, 3.19, 27.35], [2.38, 2.17, 26.51], [3.34, 2.46, 40.84], [2.02, 2.05, 40.05], [3.77, 7.92, 39.81], [3.52, 1.21, 38.98], [2.34, 0.81, 38.08], [2.73, 7.57, 37.19], [3.91, 0.01, 36.3], [3.52, 1.21, 35.41], [2.34, 0.81, 34.52], [2.73, 7.57, 33.63], [3.91, 0.01, 32.74], [3.52, 1.21, 31.85], [2.34, 0.81, 30.95], [2.73, 7.57, 30.06], [3.9, 0.01, 29.17], [3.54, 1.15, 28.24], [2.33, 0.83, 27.33], [2.22, 7.4, 26.69], [4.12, 0.07, 40.84], [2.81, 7.61, 40.05], [7.68, 3.94, 39.81], [7.43, 5.19, 38.98], [6.26, 4.79, 38.08], [6.65, 3.59, 37.19], [7.82, 3.99, 36.3], [7.43, 5.18, 35.41], [6.26, 4.78, 34.52], [6.65, 3.59, 33.63], [7.82, 3.99, 32.74], [7.43, 5.18, 31.85], [6.26, 4.78, 30.95], [6.65, 3.6, 30.06], [7.82, 3.99, 29.15], [7.4, 5.26, 28.29], [6.25, 4.79, 27.35], [7.16, 3.77, 26.66], [0.21, 4.05, 40.84], [6.72, 3.64, 40.05], [0.64, 1.56, 39.81], [0.39, 2.8, 38.98], [7.04, 2.4, 38.08], [7.43, 1.21, 37.19], [0.78, 1.6, 36.3], [0.38, 2.8, 35.41], [7.04, 2.4, 34.52], [7.43, 1.21, 33.63], [0.78, 1.6, 32.74], [0.38, 2.8, 31.85], [7.04, 2.4, 30.95], [7.42, 1.2, 30.07], [0.78, 1.61, 29.21], [0.42, 2.72, 28.29], [7.04, 2.4, 27.34], [6.91, 1.02, 26.68], [0.99, 1.66, 40.84], [7.5, 1.25, 40.05], [1.42, 7.13, 39.81], [1.17, 0.41, 38.98], [7.82, 0.01, 38.08], [0.38, 6.77, 37.19], [1.56, 7.17, 36.3], [1.17, 0.41, 35.41], [7.82, 0.01, 34.52], [0.38, 6.77, 33.63], [1.56, 7.17, 32.74], [1.17, 0.41, 31.85], [7.82, 0.01, 30.95], [0.39, 6.78, 30.07], [1.56, 7.17, 29.16], [1.14, 0.49, 28.29], [7.82, 0.01, 27.36], [0.9, 6.95, 26.68], [1.77, 7.23, 40.84], [0.46, 6.82, 40.05], [6.9, 6.33, 39.81], [6.65, 7.57, 38.98], [5.47, 7.17, 38.08], [5.86, 5.98, 37.19], [7.04, 6.38, 36.3], [6.65, 7.57, 35.41], [5.47, 7.17, 34.52], [5.86, 5.98, 33.63], [7.04, 6.38, 32.74], [6.65, 7.57, 31.85], [5.47, 7.17, 30.95], [5.86, 5.98, 30.06], [7.04, 6.38, 29.21], [6.67, 7.49, 28.29], [5.48, 7.16, 27.33], [5.44, 5.81, 26.51], [7.25, 6.43, 40.84], [5.94, 6.02, 40.05]], "largest_force_eV_per_A": 0.143}, "notes_on_the_results": {"warnings": ["Alone, the slab of C has states deep in its gap, as a face that isn't fully reconstructed does. Its bare levels, the dipole and the work may therefore be far from a real surface's, and so may the line-up where the crystals hardly bond."]}, "run_times": ["structure search with the learned potential PET-MAD and D3 (236 atoms): 1,066 s on 16 vCPUs (AMD EPYC).", "r²SCAN+rVV10 potentials and edges of a bulk crystal in our DFT code, 2 runs (2 to 4 atoms): 5 to 7 s each on 16 vCPUs (AMD EPYC).", "HSE06 band edges of a bulk crystal in our DFT code (4 atoms): 14 s on 16 vCPUs (AMD EPYC).", "HSE06 band edges of a bulk crystal in our DFT code (2 atoms): 4 s on 16 vCPUs (AMD EPYC).", "r²SCAN+rVV10 relaxation of a slab in our DFT code, 4 runs (56 to 236 atoms): 100 to 1,041 s each on 16 vCPUs (Intel Xeon).", "r²SCAN+rVV10 single point of a slab in our DFT code, 3 runs (56 to 236 atoms): 50 to 305 s each on 16 vCPUs (Intel Xeon)."]}